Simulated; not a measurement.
{"property": "how strain changes a point defect's energies", "host": "wurtzite GaN", "formula": "GaN", "defect": "B on a site of Ga paired with an interstitial Be", "symbol": "B_Ga–Be_i", "method": "Plane-wave PAW DFT, in a supercell of 156 sites with one k-point away from Γ, Gaussian smearing of 0.01 eV and no symmetry, at 0 K and without vibrations, dispersion or spin–orbit coupling. Each charge starts from its own lowest site, structure and spin, which a search of many sites, rebonded shapes and random moves had found in r²SCAN and HSE06, without strain and with an older build. HSE06 relaxed the atoms to 0.005 eV/Å without strain, and to 0.01 at each strain of the series. DD-r²SCAN and r²SCAN each moved the atoms again, without strain. Each method has its own lattice and elastic constants, and its cutoff's middle is 510 eV in HSE06, 570 eV in DD-r²SCAN and 570 eV in r²SCAN. DD-r²SCAN is a dielectric-dependent global hybrid on r²SCAN, whose 18.4% of exact exchange is the inverse of r²SCAN's optical permittivity. G₀W₀ gives only the slope of the host's gap, on r²SCAN's orbitals and lattice and among 6×6×2 k-points, and warned that its gap or screening isn't converged. Each relaxed cell was searched for lower electronic states. A strained one starts from the unstrained structure and magnetic order, so another form may come lower under strain. Dipoles come from the stress less the perfect supercell's, averaged over the defect's own symmetry. Charged formation energies have Kumagai and Oba's correction, with r²SCAN's static permittivity and its slope in the strain. Their dipoles take the band edge's own slope, in place of the program's estimated offset.", "known_error": "Against measurements, and as a share of their mean size, HSE06 missed the volumes of 12 dopants in Si, Ge, GaAs and diamond by 20% on average, the pressure shifts of 16 levels in Si, Ge, GaAs and InP by 19%, and the traceless dipoles of 6 defects in Si and diamond by 26%, with every clear sign right. Most of those levels' shifts are largely the band's own. No other host was checked, and so no oxide or nitride.", "definitions": "Strain and stress are positive in tension. The conventional cell's a lies along x and its b in the plane of x and y, and tensors are listed as xx, yy, zz, yz, xz and xy. The elastic dipole is minus the formation energy's slope in the strain, with the atoms' chemical potentials fixed. The relaxation volume is that energy's slope in the pressure, where 1 Å³ is 6.24 meV/GPa. It's the crystal's change of volume at a fixed number of sites. An atom's listed neighbours are only its nearest, and may leave out bonds that are over about a tenth longer. A charged defect's values depend on where its electrons go, and have the Fermi level tied to the valence band's top unless they name the conduction band. Where a strain splits either edge, dipoles and slopes take its mean, while the series takes the highest valence state and the lowest conduction one. Under biaxial strain the crystal is a film on the named plane with a free face, and under uniaxial stress a bar along the named direction with free sides, both by linear elasticity. Slopes are for the printed orientation under each equivalent plane or direction. The series takes at each sign the one that lowers the energy most, as if the defect could turn. Each charge is oriented and turned by itself, so the difference of two charges' printed slopes needn't be a level's. The values hold only for the printed form and its copies under the host's symmetry. Any form on an unlike site or along an unlike bond (basal instead of along c, or the reverse) wasn't strained, though it can lie close in energy and have slopes of the other sign.", "notes": [], "host_crystal": {"space_group": "P6_3mc", "a_b_c_Å": {"HSE06": [3.185, 3.185, 5.178], "DD-r²SCAN": [3.171, 3.171, 5.157], "r²SCAN": [3.184, 3.184, 5.184]}, "volume_per_atom_Å3": {"HSE06": 11.37, "DD-r²SCAN": 11.23, "r²SCAN": 11.38}, "bulk_modulus_GPa": {"HSE06": 199, "DD-r²SCAN": 209, "r²SCAN": 196}, "elastic_constants_in_HSE06_GPa": {"C11": 368, "C12": 134, "C13": 96, "C33": 402, "C44": 101, "C66": 117}, "band_gap_eV": {"HSE06": 3.22, "DD-r²SCAN": 3.81, "r²SCAN": 2.37}, "gap_under_pressure_meV_per_GPa": {"HSE06": 38.6, "DD-r²SCAN": 37.6, "r²SCAN": 35.7, "G₀W₀": 46.2}, "dipole_to_add_per_unit_charge_for_the_conduction_band_in_HSE06_eV": [5.9, 5.9, 11.2, 0.0, 0.0, 0.0]}, "states": [{"charge": 2, "net_spin_μB": 0, "structure_in_HSE06": {"point_group_within_0.1_Å": "m", "in_words": "One Be lies between the sites, with 4 N at 1.64 to 1.86 Å, 1 B at 1.89 Å and 1 Ga at 2.30 Å. One B has 3 N at 1.46 to 1.55 Å and 1 Be at 1.89 Å, and lies 0.68 Å from a site of Ga, which in the perfect crystal has 4 neighbours at a mean 1.95 Å. The host's other largest moves are N by 0.40 Å and N by 0.40 Å.", "nearest_atoms_Å": ["Be 0.00 0.42 -0.84", "B 0.00 -0.42 0.84", "N 0.00 -0.03 2.25", "N -1.27 -0.65 -0.01", "N 1.27 -0.65 -0.02", "N 0.00 1.99 -0.35", "N 0.00 0.19 -2.61", "Ga 0.00 2.21 -2.28"]}, "Bader_charges_and_volumes_in_HSE06": "Be +1.70 e and 1.5 Å³; B +2.19 e and 2.1 Å³; the perfect host's Ga +1.69 e and 9.1 Å³; the perfect host's N -1.69 e and 13.7 Å³", "elastic_dipole_eV": {"HSE06": [-3.8, 4.8, -8.3, -7.2, 0.0, 0.0], "DD-r²SCAN": [-3.5, 5.2, -8.5, -7.4, 0.0, 0.0], "r²SCAN": [-2.5, 5.8, -7.7, -7.1, 0.0, 0.0]}, "relaxation_volume_Å3": {"HSE06": -2.0, "DD-r²SCAN": -1.8, "r²SCAN": -1.2}, "relaxation_volume_with_the_Fermi_level_at_the_conduction_band_Å3": {"HSE06": 10.4, "DD-r²SCAN": 10.3, "r²SCAN": 10.2}, "slopes_of_the_formation_energy": {"meV_per_%_of_biaxial_strain": {"(0 0 1)": {"HSE06": -49, "DD-r²SCAN": -58, "r²SCAN": -69}}, "meV_per_%_of_strain_under_uniaxial_stress": {"[1 0 0]": {"HSE06": 40, "DD-r²SCAN": 38, "r²SCAN": 32}, "[1 1 0], [0 1 0]": {"HSE06": -45, "DD-r²SCAN": -48, "r²SCAN": -51}}}}, {"charge": 0, "net_spin_μB": 0, "structure_in_HSE06": {"point_group_within_0.1_Å": "m", "in_words": "One Be lies between the sites, with 2 N at 1.64 to 1.66 Å and 1 Ga at 2.10 Å. One B lies between the sites, with 3 N at 1.43 to 1.52 Å. One N lies between the sites, with 1 B at 1.43 Å, 1 Be at 1.64 Å and 2 Ga at 1.97 Å. A site of Ga, which in the perfect crystal has 4 neighbours at a mean 1.95 Å, is empty, with 3 N at 1.85 to 1.89 Å from its middle. A site of N, which in the perfect crystal has 4 neighbours at a mean 1.95 Å, is empty, with 2 Ga at 1.94 Å and 1 Ga at 2.10 Å from its middle.", "nearest_atoms_Å": ["Be -0.88 0.51 0.06", "B 0.64 -0.37 -0.89", "N 0.48 -0.28 0.53", "N 1.45 0.76 -1.50", "N 0.07 -1.64 -1.49", "N -1.70 0.99 -1.30", "Ga 1.52 0.94 1.67", "Ga -0.06 -1.79 1.67", "Ga -1.83 1.06 1.84"]}, "Bader_charges_and_volumes_in_HSE06": "Be +1.62 e and 2.0 Å³; B +2.18 e and 2.0 Å³; N -2.13 e and 13.2 Å³", "elastic_dipole_eV": {"HSE06": [15.1, 0.9, -3.6, 4.1, -7.1, -12.3], "DD-r²SCAN": [15.9, 1.3, -3.5, 4.3, -7.4, -12.7], "r²SCAN": [15.4, 1.4, -3.3, 4.0, -6.9, -12.1]}, "relaxation_volume_Å3": {"HSE06": 3.3, "DD-r²SCAN": 3.5, "r²SCAN": 3.7}, "slopes_of_the_formation_energy": {"meV_per_%_of_biaxial_strain": {"(0 0 1)": {"HSE06": -177, "DD-r²SCAN": -189, "r²SCAN": -184}}, "meV_per_%_of_strain_under_uniaxial_stress": {"[1 0 0], [0 1 0]": {"HSE06": -154, "DD-r²SCAN": -161, "r²SCAN": -155}, "[1 1 0]": {"HSE06": 127, "DD-r²SCAN": 131, "r²SCAN": 123}}}}], "levels": [{"transition": "(+2/0)", "above_the_valence_band_eV": {"HSE06": 2.88, "DD-r²SCAN": 3.16, "r²SCAN": 2.29}, "growth_of_its_distance_from_the_valence_band_meV_per_GPa": {"HSE06": 16, "DD-r²SCAN": 16, "r²SCAN": 15}, "growth_of_its_distance_from_the_conduction_band_meV_per_GPa": {"HSE06": 22, "DD-r²SCAN": 21, "r²SCAN": 20}}], "agreement_of_the_methods": "Each of the defect's volumes and slopes has 3 methods. Of the 11 that aren't close to zero, they agree on every sign, and their range is a median 8% of the largest size. They agree on the order of the charges' volumes.", "series_in_HSE06": {"hydrostatic_pressure": {"volume_change_%": [-1.5, 0.0, 1.5], "pressure_GPa": [3.09, 0.0, -2.88], "band_gap_eV": [3.341, 3.225, 3.11], "charge_+2": {"change_in_formation_energy_meV": [-38, 0, 32], "the_same_at_the_conduction_band_meV": [194, 0, -198], "mean_distance_from_Be_to_its_2_nearest_N_Å": [1.702, 1.713, 1.724], "mean_distance_from_B_to_its_3_nearest_N_Å": [1.513, 1.517, 1.52]}, "charge_0": {"change_in_formation_energy_meV": [59, 0, -64], "mean_distance_from_Be_to_its_2_nearest_N_Å": [1.641, 1.648, 1.655], "mean_distance_from_B_to_its_3_nearest_N_Å": [1.485, 1.49, 1.494]}, "(+2/0)_above_the_valence_band_eV": [2.934, 2.885, 2.837]}, "biaxial_strain_on_(0 0 1)": {"strain_%": [-2.0, -1.0, 0.0, 1.0, 2.0], "stress_GPa": [-9.77, -4.71, 0.0, 4.37, 8.4], "volume_change_per_unit_strain": 1.52, "band_gap_eV": [3.321, 3.282, 3.225, 3.094, 2.944], "rise_of_the_valence_top_beyond_its_mean_slope_meV": [15, 4, 0, 62, 137], "charge_+2": {"change_in_formation_energy_meV": [105, 52, 0, 66, 141], "the_same_at_the_conduction_band_meV": [297, 166, 0, -196, -421], "mean_distance_from_Be_to_its_2_nearest_N_Å": [1.717, 1.714, 1.713, 1.711, 1.71], "mean_distance_from_B_to_its_3_nearest_N_Å": [1.51, 1.514, 1.517, 1.52, 1.522]}, "charge_0": {"change_in_formation_energy_meV": [307, 166, 0, -187, -391], "mean_distance_from_Be_to_its_2_nearest_N_Å": [1.63, 1.639, 1.648, 1.657, 1.666], "mean_distance_from_B_to_its_3_nearest_N_Å": [1.478, 1.484, 1.49, 1.495, 1.499]}, "(+2/0)_above_the_valence_band_eV": [2.985, 2.942, 2.885, 2.758, 2.619]}, "uniaxial_stress_along_[1 0 0]_unless_another_is_named": {"strain_%": [-1.0, 0.0, 1.0], "stress_GPa": [-3.15, 0.0, 3.02], "volume_change_per_unit_strain": 0.52, "band_gap_eV": [3.206, 3.225, 3.166], "rise_of_the_valence_top_beyond_its_mean_slope_meV": [39, 0, 36], "charge_+2": {"direction": ["[1 0 0]", null, "[1 1 0]"], "change_in_formation_energy_meV": [38, 0, 22], "the_same_at_the_conduction_band_meV": [0, 0, -96], "mean_distance_from_Be_to_its_2_nearest_N_Å": [1.713, 1.713, 1.712], "mean_distance_from_B_to_its_3_nearest_N_Å": [1.514, 1.517, 1.517]}, "charge_0": {"direction": ["[1 1 0]", null, "[1 0 0]"], "change_in_formation_energy_meV": [-130, 0, -158], "mean_distance_from_Be_to_its_2_nearest_N_Å": [1.647, 1.648, 1.652], "mean_distance_from_B_to_its_3_nearest_N_Å": [1.486, 1.49, 1.49]}, "(+2/0)_above_the_valence_band_eV": [2.801, 2.885, 2.795]}}, "run_times": ["HSE06 relaxation and search for lower states of the perfect supercell, in the DFT code (156 atoms): 30 s on one H200.", "HSE06 relaxation and search for lower states, in the DFT code, 2 runs (157 atoms): 29 to 33 s each on one H100.", "HSE06 relaxations and searches for lower states under strain of the perfect supercell, in the DFT code, 3 runs (156 atoms): 46 to 88 s each on one H200.", "HSE06 relaxations and searches for lower states under strain of the perfect supercell, in the DFT code (156 atoms): 52 s on one H100.", "HSE06 relaxations and searches for lower states under strain, in the DFT code, 2 runs (157 atoms): 199 to 204 s each on one H100.", "DD-r²SCAN relaxation and search for lower states of the perfect supercell, in the DFT code (156 atoms): 40 s on one H200.", "DD-r²SCAN relaxation and search for lower states, in the DFT code, 2 runs (157 atoms): 38 to 51 s each on one H100.", "r²SCAN relaxation and search for lower states of the perfect supercell, in the DFT code (156 atoms): 181 s on 8 vCPUs (AMD EPYC).", "r²SCAN relaxation and search for lower states, in the DFT code, 2 runs (157 atoms): 222 to 252 s each on 8 vCPUs (AMD EPYC 9755)."]}